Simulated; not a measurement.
{"material": "amorphous As₃₄Ge₁₅Te₅₁", "family": "chalcogenide glasses", "design": {"Ge": 15, "As": 34, "Sb": 0, "Si": 0, "Ga": 0, "chalcogens": {"Te": 100}}, "nominal_atomic_percent": {"As": 34, "Ge": 15, "Te": 51.0}, "method": "One small cell of this glass, which a learned potential quenched from the melt. r²SCAN-D3 in the DFT code relaxed the atoms without spin, in a cell whose volume the potential had set, and HSE06 was run on the result. A gap lies between a cell's highest filled and lowest empty levels at Γ. The gap without tail states leaves about four orbitals per hundred atoms out of each band. The formation energy is from the elements' crystals, with no correction. The quench is many orders of magnitude faster than any real melt's, and the glass has no hydrogen or pores, so a deposited film may be denser or lighter. This composition may crystallise or unmix when it is really melted. In tests r²SCAN-D3 lowered the potential's resting cells by 20 to 75 meV/atom, so the potential's structures are approximate.", "check_against_measurements": "None of these values has been checked against measurements.", "atoms_in_the_cell": {"As": 28, "Ge": 12, "Te": 42}, "shows_crystalline_order": false, "formation_energy_ev_per_atom": 0.081, "r2scan_gap_ev": 0.314, "r2scan_gap_without_tail_states_ev": 1.105, "hse06_gap_ev": 0.573, "hse06_gap_without_tail_states_ev": 1.476, "relaxation": {"converged": true, "steps": 14, "energy_change_ev": -2.293, "largest_force_left_ev_per_angstrom": 0.033}, "structure_from_the_learned_potential": {"cubic_cell_side_angstrom": 13.871, "positions_angstrom": {"As": [[10.238, 6.953, 4.386], [8.141, 9.312, 10.054], [9.691, 11.154, 10.702], [5.412, 13.585, 6.756], [1.593, 10.146, 11.194], [2.654, 11.731, 4.756], [11.636, 2.924, 7.647], [0.201, 11.886, 5.135], [12.993, 0.985, 13.798], [3.226, 7.51, 5.584], [13.732, 5.565, 8.04], [9.839, 8.299, 7.512], [13.817, 13.03, 2.952], [2.413, 6.052, 1.888], [3.253, 5.427, 7.023], [12.199, 3.067, 12.664], [6.319, 12.697, 0.898], [6.036, 0.276, 2.956], [6.796, 7.411, 6.011], [13.505, 3.377, 9.235], [8.972, 6.235, 6.406], [7.927, 5.987, 9.497], [1.111, 4.497, 6.15], [0.818, 9.871, 1.555], [0.507, 4.294, 12.973], [8.328, 1.265, 2.801], [4.944, 3.055, 1.814], [8.121, 9.526, 6.146]], "Ge": [[8.117, 9.246, 13.559], [10.84, 0.378, 5.291], [0.568, 0.205, 6.481], [1.225, 2.443, 7.564], [11.695, 11.95, 2.345], [9.887, 3.184, 9.383], [2.459, 0.694, 12.03], [3.583, 11.887, 7.066], [6.974, 10.367, 8.152], [4.215, 6.26, 3.714], [12.459, 5.565, 1.942], [1.351, 7.764, 0.373]], "Te": [[7.501, 3.687, 2.127], [8.68, 1.829, 5.329], [10.542, 9.658, 12.708], [3.301, 3.011, 11.097], [10.849, 13.336, 0.286], [10.68, 3.956, 0.703], [13.806, 0.33, 11.346], [13.338, 8.85, 10.088], [11.555, 4.69, 4.363], [7.442, 3.55, 8.579], [4.365, 3.719, 4.319], [8.265, 2.229, 12.906], [3.692, 2.222, 8.488], [2.054, 6.467, 9.141], [0.276, 11.202, 13.219], [7.67, 10.485, 1.917], [3.936, 12.698, 10.984], [11.909, 8.323, 5.89], [10.212, 11.884, 4.48], [9.884, 1.083, 10.937], [6.639, 7.166, 3.4], [12.151, 9.382, 2.018], [7.834, 6.66, 13.741], [0.751, 3.823, 1.745], [1.597, 12.68, 8.563], [6.283, 5.958, 11.567], [3.05, 8.271, 12.373], [13.191, 6.677, 12.968], [3.816, 11.906, 1.024], [2.825, 0.498, 4.753], [7.327, 12.914, 8.467], [6.169, 0.354, 12.31], [12.721, 1.438, 3.758], [2.722, 0.586, 0.805], [11.687, 0.279, 7.807], [6.35, 12.178, 4.698], [6.433, 10.186, 11.829], [11.85, 10.978, 9.125], [4.194, 5.074, 0.226], [4.456, 9.712, 8.205], [10.296, 5.463, 10.57], [0.941, 7.46, 4.348]]}}, "structure_relaxed_by_dft": {"cubic_cell_side_angstrom": 13.871, "positions_angstrom": {"As": [[10.533, 7.244, 4.69], [8.085, 9.094, 10.216], [9.371, 11.127, 10.875], [5.625, 13.59, 6.815], [1.203, 9.897, 11.151], [2.812, 11.829, 4.766], [11.549, 2.7, 7.299], [0.36, 12.091, 5.283], [13.182, 1.003, 13.755], [3.125, 7.875, 5.412], [13.284, 5.704, 7.528], [9.874, 8.458, 7.766], [0.159, 13.101, 3.017], [2.437, 6.087, 2.026], [3.003, 5.849, 6.915], [12.125, 3.064, 12.887], [6.512, 12.26, 1.034], [6.101, 13.8, 2.916], [7.012, 7.086, 6.258], [13.25, 3.549, 8.885], [9.349, 6.288, 6.66], [7.711, 5.754, 9.491], [1.017, 4.794, 5.791], [0.92, 9.704, 1.586], [0.456, 4.172, 13.217], [8.323, 1.027, 2.659], [4.706, 2.893, 2.272], [8.057, 9.355, 6.277]], "Ge": [[7.71, 9.071, 13.696], [10.742, 0.223, 5.087], [0.958, 0.369, 6.489], [1.101, 2.797, 7.31], [11.962, 11.986, 2.21], [9.832, 2.963, 9.059], [2.698, 1.07, 11.859], [3.728, 11.945, 7.089], [6.978, 10.214, 8.296], [4.365, 6.392, 3.854], [12.47, 5.689, 2.237], [1.394, 7.651, 0.29]], "Te": [[7.232, 3.245, 1.729], [8.707, 1.828, 5.138], [10.071, 10.136, 13.23], [2.94, 3.572, 10.932], [11.109, 13.253, 0.023], [10.806, 3.874, 1.129], [0.167, 0.458, 11.319], [12.755, 8.605, 10.654], [11.658, 4.908, 4.645], [7.323, 3.327, 8.426], [4.375, 3.942, 4.768], [8.375, 2.23, 12.355], [3.5, 2.726, 8.397], [1.436, 6.881, 8.763], [0.671, 11.279, 13.292], [6.711, 9.805, 2.134], [4.526, 13.638, 10.546], [11.965, 8.866, 6.248], [10.012, 11.913, 3.928], [10.129, 0.93, 10.648], [6.995, 6.747, 3.632], [12.245, 9.35, 2.071], [8.21, 6.493, 13.548], [0.737, 3.99, 2.023], [1.751, 12.777, 8.565], [6.327, 5.613, 11.819], [2.908, 8.195, 12.166], [13.164, 6.537, 13.01], [3.929, 11.849, 0.522], [3.088, 0.601, 4.788], [7.453, 12.757, 8.528], [6.489, 0.223, 12.472], [12.6, 1.331, 3.594], [2.982, 0.559, 0.581], [11.767, 0.075, 7.546], [6.511, 12.109, 4.859], [6.196, 9.98, 11.818], [11.708, 11.023, 9.634], [4.216, 4.782, 0.461], [4.431, 9.735, 8.32], [10.157, 5.244, 10.325], [0.88, 7.635, 4.131]]}}, "run_times": ["a learned potential's quench at 0.5 K/ps in LAMMPS, 4 melts to a run, 4 runs (400 atoms): 5,594 to 6,909 s each on 4 vCPUs (AMD EPYC).", "a learned potential's quench of 6 small cells in LAMMPS (82 atoms): 237 s on 4 vCPUs (AMD EPYC).", "r²SCAN-D3 relaxation, 6 runs (78 to 82 atoms): 139 to 292 s each on 16 vCPUs (AMD EPYC).", "r²SCAN-D3 single point, 6 runs (78 to 82 atoms): 9 to 36 s each on 16 vCPUs (AMD EPYC, Intel Xeon).", "HSE06 single point, 6 runs (78 to 82 atoms): 24 to 46 s each on 16 vCPUs (AMD EPYC, Intel Xeon)."]}